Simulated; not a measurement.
{"formula": "BaHf2O5", "space_group": "C2/m", "property": "Bader charges", "method": {"name": "r²SCAN, with Bader's analysis of the density", "program": "our DFT code", "known_error": "In our tests on over 100 crystals, our DFT code's and VASP's mean charges of an element differed by 0.01 e in the median, and by about 0.3 e at most, in perchlorates, where our DFT code's match a calculation with all the electrons."}, "notes": ["Sites are numbered by element in the order of the structure's list, and are given only where an element's atoms differ by 0.05 e or more.", "A Bader charge is not an oxidation state: in a salt it's usually smaller, and in an alloy it also counts how the atoms share the space.", "Our own script averages the atoms' charges, and gives any maximum of the density on a bond between two like atoms of a non-metal or metalloid to those atoms.", "The values leave out spin–orbit coupling.", "The remaining notes are on the crystal's structure and ground state.", "The gap in r²SCAN is typically 20 to 30% too narrow, by our tests."], "structure": {"cell": {"a": 18.239, "b": 4.098, "c": 9.808, "beta": 102.3}, "sites": [["Ba", "2a", 0, 0, 0], ["Ba", "4i", 0.1484, 0, 0.4995], ["Hf", "4i", 0.2919, 0, 0.1292], ["Hf", "4i", 0.3421, 0, 0.8177], ["Hf", "4i", 0.462, 0, 0.2918], ["O", "2d", 0, 0.5, 0.5], ["O", "4i", 0.0379, 0, 0.7226], ["O", "4i", 0.1765, 0, 0.1612], ["O", "4i", 0.2371, 0, 0.8993], ["O", "4i", 0.297, 0, 0.6213], ["O", "4i", 0.3501, 0, 0.3193], ["O", "4i", 0.3872, 0, 0.0605], ["O", "4i", 0.4489, 0, 0.8077]], "relaxed_in": "r²SCAN", "starting_structure": "a guess, made by putting other elements into another crystal's structure, and relaxing or resizing it with learned potentials"}, "values": {"mean_charges_e": {"Ba": 1.62, "Hf": 2.65, "O": -1.39}, "charges_of_unlike_sites_e": {"Hf1": 2.65, "Hf2": 2.63, "Hf3": 2.68, "O1": -1.37, "O2": -1.39, "O3": -1.4, "O4": -1.41, "O5": -1.36, "O6": -1.36, "O7": -1.39, "O8": -1.39}, "mean_basin_volumes_Å3": {"Ba": 24.2, "Hf": 10.2, "O": 14.9}}, "ground_state": {"method": "r²SCAN", "program": "our DFT code", "energy_above_hull_meV_per_atom": 93, "magnetic_order": "none"}, "run_times": {"this_property": ["Our DFT code, r²SCAN single point with Bader charges (24 atoms, 120 k-points): 17 s on 16 vCPUs (AMD EPYC)."]}}